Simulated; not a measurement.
{"material": "C2/m NiPS₃(001) on P3₁21 GeO₂(10-10)", "family": "junctions of semiconductors and insulators", "design": {"substrate": "GeO2 P3_121", "film": "NiPS3", "fit": 1}, "method": "One abrupt interface between two stoichiometric slabs in vacuum, at 0 K, with the film strained to the substrate. Indices are on the axes of each space group's standard setting. Each crystal was relaxed beforehand in r²SCAN+rVV10 in VASP. The learned potential PET-MAD ranked its faces and endings, and with D3 chose the arrangement, and but for magnetic metals and some other magnets set the film's thinning and inner displacements and each slab's far face, which DFT holds as they are. r²SCAN+rVV10 in our DFT code (PAW, 480 eV, dipole correction) relaxed up to 6 Å on each side of the interface, and the same atoms of each slab alone, for up to three pairs of endings. The values are those of the pair whose joined cell has the lowest energy in that DFT, once their unlike far faces are allowed for. The joined cells have the same atoms, and what one far face costs more than another is taken from single points of the same method, on slabs as wide as one repeat of the ending, which have those far faces, as the potential relaxed them, under the same top. Band edges are those of the unstrained bulk crystals in HSE06, plus any spin–orbit shift, lined up by the atoms' potentials in each slab's middle, and followed to the interface along any field there. The spin–orbit shifts of GeO₂ are from r²SCAN in VASP.", "check_against_measurements": {"summary": "The valence offsets were compared with published measurements on 103 pairs, whatever face was measured, and the conduction offsets on 40, many of them derived from measured gaps. They were 0.91 and 0.93 eV off (root mean square). Half of the valence offsets were within 0.38 eV, but 19 missed by over 1 eV, and the worst by 3.9 eV. Sorted afterwards, those with a face that is said to be made neutral by a partly filled plane, or with a warning of a field, did no better than predicting no change, and those with a gap of over 6 eV were about 1.2 eV off. The work and the dipole are unchecked. About a fifth of the library was added after this comparison: most of its magnets, ordered alloys and semimetals, every crystal of over 24 atoms, and those with Pr, Nd or a noble gas.", "properties": {"valence offset": {"bar": "missed, with a mean error in a change of 0.92 eV, against a bar of 0.35 and 1.76 for predicting no change", "least_change_taken_as_resolved": "0.95 eV"}, "conduction offset": {"bar": "missed, with a mean error in a change of 0.70 eV, against a bar of 0.35 and 1.42 for predicting no change", "least_change_taken_as_resolved": "0.95 eV"}}}, "warnings": ["HSE06 can miss a magnet's gap by over 1 eV. It makes those of iron(III)'s and chromium(III)'s oxides too wide, and those of manganese(II)'s compounds too narrow.", "Nothing tests how far the two crystals would react in time, or whether this interface could be grown. Other faces, endings or oxygen contents can give very different values."], "caution": "Some of these results are doubtful; see the notes after them.", "substrate": {"formula": "GeO2", "space_group": "P3_121", "lattice_lengths_A": [4.927, 4.927, 5.651], "face": "(10-10)", "cells_in_the_ending": 1, "outer_planes_before_relaxing": "O, Ge at 0.4 Å, O at 0.7 Å, O at 1.7 Å", "on_the_relaxed_bare_face": "each element's outermost atom lies at a depth of 0.0 Å for O and 0.9 Å for Ge", "hse06_gap_eV": 5.43, "r2scan_rvv10_gap_without_spin_orbit_coupling_eV": 4.14, "spin_orbit_coupling_included": true, "bare_ionisation_energy_eV": 9.72, "bare_electron_affinity_eV": 4.29}, "film": {"formula": "NiPS3", "space_group": "C2/m", "lattice_lengths_A": [5.801, 10.041, 6.612], "face": "(001)", "cells_in_the_ending": 1, "outer_planes_before_relaxing": "S₆, P₂ at 0.5 Å, Ni₄ at 1.5 Å, P₂ at 2.6 Å", "on_the_relaxed_bare_face": "each element's outermost atom lies at a depth of 0.0 Å for S, 0.5 Å for P and 1.6 Å for Ni", "space_group_note": "The group is that without the spins. The cell was relaxed in a magnetic order of lower symmetry.", "note": "The lattice lengths are the unstrained crystal's, and the bare levels the strained film's.", "hse06_gap_eV": 2.93, "r2scan_rvv10_gap_without_spin_orbit_coupling_eV": 1.57, "spin_orbit_coupling_included": false, "bare_ionisation_energy_eV": 6.65, "bare_electron_affinity_eV": 3.72}, "fit": "1 cell of NiPS₃(001) on 2 of GeO₂(10-10), with [100] along [0001], in 55.7 Å² and 170 atoms; the film is strained by −1.8% and −2.6% in the plane and +2.4% along its normal", "values": {"valence_offset_eV": 3.08, "conduction_offset_eV": 0.58, "work_of_separation_J_per_m2": 0.25, "shortest_distance_across_A": 3.21, "interface_dipole_eV": -0.0, "alignment": "staggered (type II), with the lower conduction edge in GeO₂ and the higher valence edge in NiPS₃"}, "standard_errors": {}, "definitions": {"valence_offset_eV": "The film's valence edge less the substrate's.", "conduction_offset_eV": "The film's conduction edge less the substrate's.", "work_of_separation_J_per_m2": "The energy to part the interface into two relaxed slabs, with the film still strained.", "shortest_distance_across_A": "The shortest distance between an atom of the substrate and one of the film.", "interface_dipole_eV": "How far joining raises the film's levels against the substrate's, from where a common vacuum level puts them."}, "search": ["the learned potential PET-MAD, with D3's dispersion, relaxed 32 placings of 2 pairs of endings, and has a work of separation of 0.27 J/m² for this one", "GeO₂ ends, before relaxing and in one cell of its face, in O, Ge at 0.4 Å, O at 0.7 Å, O at 1.7 Å", "NiPS₃ ends, before relaxing and in one cell of its face, in S₆, P₂ at 0.5 Å, Ni₄ at 1.5 Å, P₂ at 2.6 Å", "the potential has no spin, and was given Mg in place of Ni", "in the search, magnetic NiPS₃ kept its bulk's structure throughout"], "other_endings": null, "bonding": "shortest distance across 3.21 Å (S–O, the film's atom first); contacts within 1.17 times their covalent radii and 0.7 Å of both atoms' shortest: none", "magnetism": ["bulk NiPS₃ is antiferromagnetic, with 1.4 µB on Ni, which came lowest from 10 collinear starts in VASP's r²SCAN before it was relaxed, though another nearly ties with it; longer and non-collinear orders weren't tried, and the real crystal's may differ", "in our DFT code's spheres, which differ from VASP's, its magnetic atoms nearest the interface have 1.4 µB on Ni, against 1.4 µB on Ni at the bare face; inside the slab they have 1.4 µB on Ni", "NiPS₃'s cells are counted as magnetic ones, and its slab's moments needn't cancel", "with spins started as in the bulk, the joined cell has 0.0 µB, and its parts 0.0"], "moments_of_the_structures_atoms_bohr_magnetons": [0.0, -0.0, -0.0, -0.0, 0.0, 0.0, 0.0, -0.0, -0.0, 0.0, 0.0, -0.0, 0.0, -0.0, -0.0, -0.0, -0.0, 0.0, -0.0, -0.0, -0.0, 0.0, 0.0, -0.0, -0.0, 0.0, 0.0, 0.0, 0.0, 0.0, 0.0, 0.0, 0.0, 0.0, 0.0, 0.0, 0.0, -0.0, -0.0, -0.0, -0.0, -0.0, -0.0, 0.0, -0.0, 0.0, -0.0, 0.0, 0.0, -0.0, -0.0, 0.0, -0.0, -0.0, -0.0, 0.0, -0.0, -0.0, -0.0, 0.0, 0.0, -0.0, -0.0, -0.0, -0.0, 0.0, -0.0, -0.0, -0.0, -0.0, -0.0, 0.0, -0.0, -0.0, 0.0, 0.0, 0.0, 0.0, 0.0, 0.0, -0.0, 0.0, -0.0, -0.0, -0.0, -0.0, -0.0, 0.0, -0.0, 0.0, -0.0, 0.0, 0.07, -0.07, -0.07, 0.07, 0.0, -0.0, 1.37, -1.37, -1.37, 1.37, 0.0, -0.0, -0.07, 0.07, 0.07, -0.07, -0.0, 0.0, 0.0, -0.0, 0.07, -0.07, -0.07, 0.07, -0.0, 0.0, 1.37, -1.37, -1.37, 1.37, 0.0, -0.0, -0.07, 0.07, 0.07, -0.07, 0.0, -0.0, 0.0, -0.0, 0.07, -0.07, -0.07, 0.07, 0.0, -0.0, 1.37, -1.37, -1.37, 1.37, 0.0, -0.0, -0.07, 0.07, 0.07, -0.07, 0.0, -0.0, -0.0, -0.0, 0.07, -0.07, -0.07, 0.07, 0.0, 0.0, 1.36, -1.36, -1.36, 1.36, 0.0, 0.0, -0.07, 0.07, 0.07, -0.07, 0.0, 0.0], "structure": {"cell_A": [[0.0, 5.651, 0.0], [-9.855, 0.0, 0.0], [0.0, 0.0, 60.48]], "symbols": "O O Ge Ge O O O Ge O O O Ge Ge O O O Ge O O O Ge Ge O O O Ge O O O Ge Ge O O O Ge O O O Ge Ge O O O Ge O O O Ge Ge O O O Ge O O O Ge Ge O O O Ge O O O Ge Ge O O O Ge O O O Ge Ge O O O Ge O O O Ge Ge O O O Ge O S S S S S S P P Ni Ni Ni Ni P P S S S S S S S S S S S S P P Ni Ni Ni Ni P P S S S S S S S S S S S S P P Ni Ni Ni Ni P P S S S S S S S S S S S S P P Ni Ni Ni Ni P P S S S S S S", "substrate_atoms": 90, "positions_from_the_learned_potential_A": [[-3.64, 1.76, 7.63], [-3.05, 4.44, 8.03], [-1.57, 4.08, 8.77], [-3.81, 0.38, 8.51], [-0.53, 5.41, 8.88], [-1.14, 2.59, 9.46], [-3.1, 0.46, 10.19], [-2.22, 1.86, 10.68], [-3.2, 3.27, 11.05], [-1.17, 1.38, 11.99], [-0.55, 4.26, 12.35], [-3.83, 3.77, 12.6], [-1.36, 0.0, 13.05], [-3.02, 5.16, 13.28], [-3.63, 2.37, 13.63], [-0.74, 0.49, 14.6], [-4.66, 1.88, 14.95], [-0.74, 3.28, 15.3], [-3.63, 1.4, 16.27], [-3.02, 4.26, 16.62], [-1.36, 3.77, 16.86], [-3.83, 0.0, 17.31], [-0.56, 5.16, 17.55], [-1.17, 2.37, 17.9], [-3.2, 0.49, 18.87], [-2.2, 1.88, 19.22], [-3.2, 3.28, 19.57], [-1.17, 1.4, 20.54], [-0.56, 4.26, 20.89], [-3.83, 3.77, 21.13], [-1.36, 0.0, 21.58], [-3.02, 5.16, 21.82], [-3.63, 2.37, 22.17], [-0.75, 0.51, 23.14], [-4.73, 1.94, 23.46], [-0.85, 3.36, 23.61], [-3.92, 1.56, 24.94], [-3.16, 4.44, 24.98], [-1.53, 3.84, 25.12], [-4.0, 4.79, 26.5], [-0.73, 5.1, 26.03], [-1.56, 2.4, 26.16], [-3.38, 0.48, 27.42], [-3.22, 1.95, 26.49], [-3.91, 3.28, 27.4], [-8.57, 1.76, 7.63], [-7.98, 4.44, 8.03], [-6.49, 4.08, 8.77], [-8.73, 0.38, 8.51], [-5.45, 5.41, 8.88], [-6.06, 2.59, 9.46], [-8.03, 0.46, 10.19], [-7.14, 1.86, 10.68], [-8.13, 3.27, 11.05], [-6.1, 1.38, 11.99], [-5.48, 4.26, 12.35], [-8.76, 3.77, 12.6], [-6.29, 0.0, 13.05], [-7.95, 5.16, 13.28], [-8.56, 2.37, 13.63], [-5.66, 0.49, 14.6], [-9.59, 1.88, 14.95], [-5.66, 3.28, 15.3], [-8.56, 1.4, 16.27], [-7.95, 4.26, 16.62], [-6.29, 3.77, 16.86], [-8.75, 0.0, 17.31], [-5.49, 5.16, 17.55], [-6.1, 2.37, 17.9], [-8.13, 0.49, 18.87], [-7.13, 1.88, 19.22], [-8.13, 3.28, 19.57], [-6.1, 1.4, 20.54], [-5.49, 4.26, 20.89], [-8.75, 3.77, 21.13], [-6.29, 0.0, 21.58], [-7.95, 5.16, 21.82], [-8.56, 2.37, 22.17], [-5.68, 0.51, 23.14], [-9.66, 1.94, 23.45], [-5.77, 3.36, 23.62], [-8.85, 1.58, 24.95], [-8.08, 4.46, 24.97], [-6.45, 3.85, 25.13], [-8.93, 4.82, 26.47], [-5.65, 5.09, 26.05], [-6.5, 2.41, 26.17], [-8.32, 0.5, 27.41], [-8.16, 1.97, 26.5], [-8.84, 3.32, 27.4], [-8.84, 0.0, 52.85], [-3.92, 2.83, 52.85], [-7.16, 2.76, 52.84], [-0.67, 2.76, 52.84], [-2.23, 5.58, 52.84], [-5.6, 5.58, 52.84], [-8.84, 3.72, 52.39], [-3.92, 0.9, 52.39], [-5.56, 3.73, 51.28], [-2.28, 3.73, 51.28], [-0.63, 0.9, 51.28], [-7.2, 0.9, 51.28], [-8.84, 3.74, 50.18], [-3.92, 0.91, 50.18], [-0.67, 4.7, 49.72], [-7.16, 4.7, 49.72], [-5.6, 1.88, 49.72], [-2.23, 1.88, 49.72], [-8.84, 1.81, 49.72], [-3.92, 4.63, 49.72], [-8.84, 3.79, 46.37], [-3.92, 0.97, 46.37], [-7.16, 0.9, 46.36], [-0.67, 0.9, 46.36], [-2.23, 3.72, 46.36], [-5.6, 3.72, 46.36], [-8.84, 1.86, 45.9], [-3.92, 4.68, 45.9], [-5.56, 1.87, 44.8], [-2.28, 1.87, 44.8], [-0.63, 4.69, 44.8], [-7.2, 4.69, 44.8], [-8.84, 1.87, 43.69], [-3.92, 4.7, 43.69], [-0.67, 2.84, 43.24], [-7.16, 2.84, 43.24], [-5.6, 0.01, 43.24], [-2.23, 0.01, 43.24], [-8.84, 5.59, 43.23], [-3.92, 2.77, 43.23], [-8.84, 1.93, 39.88], [-3.92, 4.75, 39.88], [-7.16, 4.68, 39.87], [-0.67, 4.68, 39.87], [-2.23, 1.86, 39.87], [-5.6, 1.86, 39.87], [-8.84, 5.65, 39.42], [-3.92, 2.82, 39.42], [-5.56, 0.0, 38.31], [-2.28, 0.0, 38.31], [-0.63, 2.83, 38.31], [-7.2, 2.83, 38.31], [-8.84, 0.01, 37.21], [-3.92, 2.84, 37.21], [-0.67, 0.97, 36.76], [-7.16, 0.97, 36.76], [-5.6, 3.8, 36.76], [-2.23, 3.8, 36.76], [-8.84, 3.73, 36.75], [-3.92, 0.9, 36.75], [-8.84, 0.06, 33.4], [-3.92, 2.89, 33.4], [-7.16, 2.82, 33.39], [-0.67, 2.82, 33.39], [-2.23, 5.65, 33.39], [-5.6, 5.65, 33.39], [-8.84, 3.78, 32.94], [-3.92, 0.96, 32.94], [-5.56, 3.79, 31.83], [-2.28, 3.79, 31.83], [-0.63, 0.97, 31.83], [-7.2, 0.97, 31.83], [-8.84, 3.8, 30.72], [-3.92, 0.97, 30.72], [-0.67, 4.76, 30.27], [-7.16, 4.76, 30.27], [-5.6, 1.94, 30.27], [-2.23, 1.94, 30.27], [-8.84, 1.87, 30.26], [-3.92, 4.69, 30.26]], "relaxed_positions_A": [[-3.64, 1.76, 7.63], [-3.05, 4.44, 8.03], [-1.57, 4.08, 8.77], [-3.81, 0.38, 8.51], [-0.53, 5.41, 8.88], [-1.14, 2.59, 9.46], [-3.1, 0.46, 10.19], [-2.22, 1.86, 10.68], [-3.2, 3.27, 11.05], [-1.17, 1.38, 11.99], [-0.55, 4.26, 12.35], [-3.83, 3.77, 12.6], [-1.36, 0.0, 13.05], [-3.02, 5.16, 13.28], [-3.63, 2.37, 13.63], [-0.74, 0.49, 14.6], [-4.66, 1.88, 14.95], [-0.74, 3.28, 15.3], [-3.63, 1.4, 16.27], [-3.02, 4.26, 16.62], [-1.36, 3.77, 16.86], [-3.83, 0.0, 17.31], [-0.56, 5.16, 17.55], [-1.17, 2.37, 17.9], [-3.2, 0.49, 18.87], [-2.2, 1.88, 19.22], [-3.2, 3.28, 19.57], [-1.17, 1.4, 20.54], [-0.56, 4.26, 20.89], [-3.83, 3.77, 21.13], [-1.36, 0.0, 21.58], [-3.02, 5.16, 21.82], [-3.63, 2.37, 22.17], [-0.75, 0.52, 23.13], [-4.73, 1.94, 23.47], [-0.85, 3.36, 23.6], [-3.9, 1.55, 24.93], [-3.17, 4.44, 24.97], [-1.53, 3.85, 25.12], [-4.01, 4.79, 26.5], [-0.73, 5.11, 26.02], [-1.56, 2.4, 26.15], [-3.38, 0.48, 27.41], [-3.21, 1.95, 26.5], [-3.92, 3.28, 27.39], [-8.57, 1.76, 7.63], [-7.98, 4.44, 8.03], [-6.49, 4.08, 8.77], [-8.73, 0.38, 8.51], [-5.45, 5.41, 8.88], [-6.06, 2.59, 9.46], [-8.03, 0.46, 10.19], [-7.14, 1.86, 10.68], [-8.13, 3.27, 11.05], [-6.1, 1.38, 11.99], [-5.48, 4.26, 12.35], [-8.76, 3.77, 12.6], [-6.29, 0.0, 13.05], [-7.95, 5.16, 13.28], [-8.56, 2.37, 13.63], [-5.66, 0.49, 14.6], [-9.59, 1.88, 14.95], [-5.66, 3.28, 15.3], [-8.56, 1.4, 16.27], [-7.95, 4.26, 16.62], [-6.29, 3.77, 16.86], [-8.75, 0.0, 17.31], [-5.49, 5.16, 17.55], [-6.1, 2.37, 17.9], [-8.13, 0.49, 18.87], [-7.13, 1.88, 19.22], [-8.13, 3.28, 19.57], [-6.1, 1.4, 20.54], [-5.49, 4.26, 20.89], [-8.75, 3.77, 21.13], [-6.29, 0.0, 21.58], [-7.95, 5.16, 21.82], [-8.56, 2.37, 22.17], [-5.68, 0.52, 23.13], [-9.66, 1.95, 23.46], [-5.77, 3.36, 23.62], [-8.84, 1.57, 24.94], [-8.08, 4.46, 24.96], [-6.46, 3.85, 25.13], [-8.94, 4.82, 26.47], [-5.65, 5.1, 26.04], [-6.5, 2.41, 26.15], [-8.32, 0.49, 27.4], [-8.15, 1.97, 26.5], [-8.85, 3.32, 27.39], [-8.84, 0.0, 52.8], [-3.92, 2.83, 52.8], [-7.16, 2.76, 52.79], [-0.67, 2.76, 52.79], [-2.23, 5.58, 52.79], [-5.6, 5.58, 52.79], [-8.84, 3.72, 52.34], [-3.92, 0.9, 52.34], [-5.56, 3.73, 51.23], [-2.28, 3.73, 51.23], [-0.63, 0.9, 51.23], [-7.2, 0.9, 51.23], [-8.84, 3.74, 50.12], [-3.92, 0.91, 50.12], [-0.67, 4.7, 49.67], [-7.16, 4.7, 49.67], [-5.6, 1.87, 49.67], [-2.23, 1.87, 49.67], [-8.84, 1.81, 49.66], [-3.92, 4.63, 49.66], [-8.84, 3.79, 46.31], [-3.92, 0.96, 46.31], [-7.16, 0.9, 46.3], [-0.67, 0.9, 46.3], [-2.23, 3.72, 46.3], [-5.6, 3.72, 46.3], [-8.84, 1.86, 45.85], [-3.92, 4.68, 45.85], [-5.56, 1.87, 44.75], [-2.28, 1.87, 44.75], [-0.63, 4.69, 44.75], [-7.2, 4.69, 44.75], [-8.84, 1.87, 43.64], [-3.92, 4.7, 43.64], [-0.67, 2.84, 43.19], [-7.16, 2.84, 43.19], [-5.6, 0.01, 43.19], [-2.23, 0.01, 43.19], [-8.84, 5.59, 43.18], [-3.92, 2.77, 43.18], [-8.84, 1.93, 39.83], [-3.92, 4.75, 39.83], [-7.16, 4.68, 39.82], [-0.67, 4.68, 39.82], [-2.23, 1.86, 39.82], [-5.6, 1.86, 39.82], [-8.84, 5.65, 39.37], [-3.92, 2.82, 39.37], [-5.56, 0.0, 38.26], [-2.28, 0.0, 38.26], [-0.63, 2.83, 38.26], [-7.2, 2.83, 38.26], [-8.84, 0.01, 37.16], [-3.92, 2.84, 37.16], [-0.67, 0.97, 36.7], [-7.16, 0.97, 36.7], [-5.6, 3.8, 36.7], [-2.23, 3.8, 36.7], [-8.84, 3.73, 36.69], [-3.92, 0.9, 36.69], [-8.84, 0.1, 33.39], [-3.91, 2.93, 33.38], [-7.14, 2.81, 33.38], [-0.7, 2.81, 33.38], [-2.21, 5.63, 33.38], [-5.62, 5.64, 33.38], [-8.85, 3.79, 32.91], [-3.92, 0.96, 32.91], [-5.56, 3.79, 31.83], [-2.27, 3.79, 31.82], [-0.63, 0.96, 31.83], [-7.2, 0.96, 31.83], [-8.84, 3.79, 30.74], [-3.92, 0.97, 30.74], [-0.69, 4.77, 30.26], [-7.13, 4.77, 30.28], [-5.62, 1.94, 30.27], [-2.21, 1.95, 30.27], [-8.84, 1.83, 30.29], [-3.92, 4.65, 30.28]], "largest_force_eV_per_A": 0.069}, "notes_on_the_results": {"warnings": ["Alone, the slab of GeO₂ has states deep in its gap, as a face that isn't fully reconstructed does. Its bare levels, the dipole and the work may therefore be far from a real surface's, and so may the line-up where the crystals hardly bond.", "The joined cell has rearranged, moving an atom of Ge in GeO₂ by 1.6 Å, and another search could end elsewhere.", "Alone, the slab of GeO₂ has rearranged, moving an atom of Ge by 1.6 Å, much as in the joined cell. Its bare levels are that slab's, and the work is measured against it.", "The comparison with measurements ranked the pairs of endings by their works of separation less the learned potential's costs of cutting their faces, and wasn't repeated with this ranking.", "The comparison with measurements had no search of the whole zone, and took every spin–orbit shift from r²SCAN, so it doesn't test how the edges of NiPS₃ are found here."], "why_null": "Values of other_endings that aren't known to be sound are left out."}, "run_times": ["structure search with the learned potential PET-MAD and D3 (170 atoms): 950 s on 16 vCPUs (AMD EPYC).", "r²SCAN+rVV10 potentials and edges of a bulk crystal in our DFT code, 2 runs (9 to 20 atoms): 4 to 22 s each on 16 vCPUs (AMD EPYC).", "HSE06 band edges of a bulk crystal in our DFT code, 2 runs (9 to 20 atoms): 9 to 23 s each on 16 vCPUs (AMD EPYC).", "r²SCAN+rVV10 relaxation of a slab in our DFT code, 5 runs (80 to 170 atoms): 52 to 1,110 s each on 16 vCPUs (Intel Xeon).", "r²SCAN+rVV10 single point of a slab in our DFT code, 5 runs (80 to 170 atoms): 51 to 471 s each on 16 vCPUs (Intel Xeon).", "r²SCAN+rVV10 single points of two or three slabs that differ in their far faces, for the ranking, in our DFT code (45 to 54 atoms): 182 s on 16 vCPUs (Intel Xeon).", "HSE06 band edges of GeO₂, at listed points and over the zone, in our DFT code (9 atoms): 12 s on 16 vCPUs (Intel Xeon).", "HSE06 band edges of NiPS₃, at listed points and over the zone, in our DFT code (20 atoms): 38 s on 16 vCPUs (AMD EPYC)."]}